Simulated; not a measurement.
{"material": "Fm-3m ScAs(100) on P2₁/m Bi₂In₄S₉(001)", "family": "metals on semiconductors and insulators", "design": {"substrate": "Bi2In4S9", "film": "ScAs", "fit": 1}, "method": "One abrupt interface between two stoichiometric slabs in vacuum, at 0 K, with the film strained to the substrate. Indices are on the axes of each space group's standard setting. Each crystal was relaxed beforehand in r²SCAN+rVV10 in VASP. The learned potential PET-MAD ranked its faces and endings, and with D3 chose the arrangement, and but for magnetic metals and some other magnets set the film's thinning and inner displacements and each slab's far face, which DFT holds as they are. r²SCAN+rVV10 in our DFT code (PAW, 480 eV, dipole correction) relaxed up to 6 Å on each side of the interface, and the same atoms of each slab alone, for up to three pairs of endings. The values are those of the pair with the highest work of separation less the cost of its two cuts, which is the potential's less what the bare slabs gain in DFT. Band edges are those of the unstrained bulk crystals in HSE06, plus any spin–orbit shift, lined up by the atoms' potentials in each slab's middle, and followed to the interface along any field there. The spin–orbit shifts of Bi₂In₄S₉ are HSE06's own, on that build. They're how far the whole zone's edges move, against the mean potential, when the coupling is turned on.", "check_against_measurements": {"summary": "The barriers were compared with published measurements on 249 pairs, whatever face was measured and with a pair's two barriers related by its measured gap, and were 0.45 eV off for electrons and 0.53 for holes (root mean square), with the largest misses on wide gaps. Their differences between two substrates under one metal beat predicting none, though for electrons only narrowly without the gaps of over 5 eV, but those between two metals on one substrate didn't: they were 0.44 eV off against 0.38, though 70% of those measured at 0.2 eV or more had the right sign. The works were compared with those of 62 pairs, mostly from liquid drops on ceramics or glass and then raised by 28% (the median by which the solid metals' calculated surface energies exceed their liquids' measured surface tensions), and were 0.76 J/m² too high on average, most of all on nitrides, SiC and diamond, and their differences were worse than predicting none (1.04 against 0.54 J/m²). The dipole is unchecked. Where two metals' barriers were calculated to differ by 0.65 eV or more, the measured difference was typically a third of that, so a ranking of metals is the calculation's, and may not hold in real contacts. The 25 electron barriers that were calculated at 0.6 eV or less, with 1.5 eV or more for holes, were 0.5 eV too low on average. About a fifth of the library was added after this comparison: most of its magnets, ordered alloys and semimetals, every crystal of over 24 atoms, and those with Pr, Nd or a noble gas. Eleven electron barriers with those metals, seven of them Cr's, were then 0.77 eV off, or 0.43 without Cr on BN, which was 2.2 eV too low. Three more were stopped unfinished.", "properties": {"electron barrier": {"bar": "missed, with an error in a change of substrate of 0.63 eV, against a bar of 0.40 and 1.31 for predicting no change", "least_change_taken_as_resolved": "0.65 eV"}, "hole barrier": {"bar": "missed, with an error in a change of substrate of 0.80 eV, against a bar of 0.40 and 1.71 for predicting no change", "least_change_taken_as_resolved": "0.8 eV"}}, "failed": {"a barrier's change between two metals on one substrate": "an error of 0.44 eV, against a bar of 0.40 and 0.38 for predicting no change", "work of separation": "an error in a change of 1.04 J/m², against a bar of 0.45 and 0.54 for predicting no change"}}, "known_limit": "Against measurements of liquid metals on crystals with a gap, this method's works of separation did worse than predicting no change. They are those of ideal, clean faces, and can be many times the measured ones, above all on diamond, SiC and nitrides.", "warnings": ["Only those faces of Bi₂In₄S₉ that have small cells were tried, so it may have one of lower energy.", "Nothing tests how far the two crystals would react in time, or whether this interface could be grown. Other faces, endings or oxygen contents can give very different values."], "caution": "Some of these results are doubtful; see the notes after them.", "substrate": {"formula": "Bi2In4S9", "space_group": "P2_1/m", "lattice_lengths_A": [11.127, 3.925, 16.244], "face": "(001)", "cells_in_the_ending": 1, "outer_planes_before_relaxing": "Bi, InS₂ at 0.3 Å, S at 0.7 Å, S at 2.6 Å", "on_the_relaxed_bare_face": "each element's outermost atom lies at a depth of 0.0 Å for S, 0.4 Å for Bi and 0.9 Å for In", "hse06_gap_eV": 2.17, "r2scan_rvv10_gap_without_spin_orbit_coupling_eV": 2.06, "spin_orbit_coupling_included": true, "bare_ionisation_energy_eV": 6.28, "bare_electron_affinity_eV": 4.11}, "film": {"formula": "ScAs", "space_group": "Fm-3m", "lattice_lengths_A": [5.47, 5.47, 5.47], "face": "(100)", "cells_in_the_ending": 1, "outer_planes_before_relaxing": "ScAs, ScAs at 2.7 Å", "on_the_relaxed_bare_face": "each element's outermost atom lies at a depth of 0.0 Å for As and 0.2 Å for Sc", "note": "The lattice lengths are the unstrained crystal's, and the bare levels the strained film's.", "bare_work_function_eV": 4.32}, "fit": "3 cells of ScAs(100) on 1 of Bi₂In₄S₉(001), with [011] along [010], in 43.7 Å² and 90 atoms; the film is strained by +1.5% and −4.1% in the plane and +0.7% along its normal", "values": {"electron_barrier_eV": 0.53, "hole_barrier_eV": 1.65, "work_of_separation_J_per_m2": 0.92, "shortest_distance_across_A": 2.6, "interface_dipole_eV": -0.32}, "standard_errors": {}, "definitions": {"electron_barrier_eV": "The substrate's conduction edge less the Fermi level.", "hole_barrier_eV": "The Fermi level less the substrate's valence edge.", "work_of_separation_J_per_m2": "The energy to part the interface into two relaxed slabs, with the film still strained.", "shortest_distance_across_A": "The shortest distance between an atom of the substrate and one of the film.", "interface_dipole_eV": "How far joining raises the film's levels against the substrate's, from where a common vacuum level puts them."}, "search": ["the learned potential PET-MAD, with D3's dispersion, relaxed 30 placings of 3 pairs of endings, and has a work of separation of 1.05 J/m² for this one", "Bi₂In₄S₉ ends, before relaxing and in one cell of its face, in Bi, InS₂ at 0.3 Å, S at 0.7 Å, S at 2.6 Å", "ScAs ends, before relaxing and in one cell of its face, in ScAs, ScAs at 2.7 Å"], "other_endings": ["in the same DFT with Bi₂In₄S₉ ending in S, BiS at 0.4 Å, In at 0.8 Å, S at 1.8 Å, which ranks 0.05 J/m² behind: electron barrier 0.54 eV, hole barrier 1.64 eV, dipole −0.49 eV and work of separation 0.84 J/m², with a bare ionisation energy of 6.45 eV for Bi₂In₄S₉ and Sc–S nearest across (its joined cell's furthest atom, of S, moved 0.98 Å)", "in the same DFT with Bi₂In₄S₉ ending in Bi, S at 0.3 Å, S at 2.6 Å, InS at 3.0 Å (the cut goes through a plane of InS₂, and leaves it partly filled, with S), which ranks 0.60 J/m² behind: electron barrier 1.15 eV, hole barrier 1.02 eV, dipole +0.61 eV and work of separation 0.37 J/m², with a bare ionisation energy of 4.72 eV for Bi₂In₄S₉ and Sc–S nearest across (its joined cell's furthest atom, of S, moved 1.41 Å; less sure, for states deep in a bare slab's gap, a rearranged joined cell and a rearranged bare slab)"], "bonding": "shortest distance across 2.60 Å (Sc–S, the film's atom first); contacts within 1.17 times their covalent radii and 0.7 Å of both atoms' shortest: Sc–S 6.9 per nm² at 2.60–3.12 Å, As–In 2.3 per nm² at 2.85 Å, As–Bi 2.3 per nm² at 2.86 Å", "structure": {"cell_A": [[3.925, 0.0, 0.0], [0.0, 11.127, 0.0], [0.0, 0.0, 57.6]], "symbols": "In S S S In S In Bi S S S S Bi In S In S S S In Bi S S In S S In S S Bi In S S S In S In Bi S S S S Bi In S In S S S In Bi S S In S S In S S Bi Sc As Sc As Sc As Sc As Sc As Sc As Sc As Sc As Sc As Sc As Sc As Sc As Sc As Sc As Sc As", "substrate_atoms": 60, "positions_from_the_learned_potential_A": [[1.53, 2.41, 7.03], [2.25, 0.04, 6.59], [3.44, 3.93, 7.01], [0.83, 8.09, 8.35], [0.33, 10.59, 8.24], [0.98, 1.74, 9.38], [3.09, 3.48, 9.86], [2.8, 7.76, 10.19], [2.9, 10.3, 10.42], [1.1, 5.03, 10.55], [2.94, 2.37, 12.16], [0.98, 8.26, 12.51], [0.98, 10.91, 12.68], [0.98, 3.94, 12.99], [2.94, 5.41, 14.01], [2.94, 7.96, 14.4], [2.94, 10.6, 14.48], [0.98, 2.64, 15.34], [0.98, 7.98, 16.01], [2.94, 3.93, 16.12], [0.98, 10.96, 17.88], [2.94, 5.21, 18.21], [2.94, 1.67, 18.22], [0.98, 6.85, 18.25], [2.94, 8.85, 18.6], [0.98, 10.97, 20.47], [2.94, 1.84, 20.82], [0.98, 7.02, 20.84], [0.98, 3.49, 20.86], [2.94, 8.86, 21.19], [0.98, 4.77, 22.94], [2.94, 0.72, 23.06], [2.94, 6.06, 23.73], [0.98, 9.23, 24.59], [0.98, 0.73, 24.67], [0.98, 3.29, 25.06], [2.94, 4.76, 26.08], [2.94, 8.91, 26.39], [2.94, 0.43, 26.56], [0.98, 6.32, 26.9], [2.94, 3.59, 28.36], [0.98, 9.48, 28.7], [0.98, 1.0, 28.88], [0.98, 5.15, 29.18], [2.94, 6.63, 30.21], [2.94, 9.18, 30.6], [2.94, 0.69, 30.68], [0.98, 3.85, 31.53], [0.98, 9.19, 32.2], [2.94, 5.14, 32.32], [0.97, 1.02, 34.16], [2.94, 6.39, 34.45], [2.94, 2.85, 34.48], [0.98, 8.04, 34.43], [2.94, 10.07, 34.57], [0.98, 1.13, 36.99], [2.94, 3.24, 37.04], [0.98, 8.24, 37.18], [0.98, 4.78, 37.28], [2.94, 10.12, 37.2], [0.98, 8.34, 50.82], [2.94, 6.48, 51.01], [2.94, 6.48, 48.19], [0.98, 8.33, 48.16], [0.98, 8.33, 45.43], [2.94, 6.48, 45.43], [2.94, 6.47, 42.67], [0.97, 8.33, 42.69], [0.97, 8.26, 39.91], [2.94, 6.48, 39.95], [0.98, 4.63, 50.82], [2.94, 2.77, 51.01], [2.94, 2.77, 48.19], [0.98, 4.62, 48.16], [0.98, 4.62, 45.43], [2.94, 2.77, 45.43], [2.94, 2.79, 42.67], [0.97, 4.62, 42.67], [0.97, 4.66, 39.83], [2.94, 2.74, 39.86], [0.98, 0.92, 50.82], [2.94, 10.19, 51.01], [2.94, 10.19, 48.19], [0.98, 0.92, 48.16], [0.98, 0.91, 45.43], [2.94, 10.19, 45.43], [2.94, 10.18, 42.75], [0.97, 0.92, 42.69], [0.97, 0.92, 40.0], [2.94, 10.18, 40.04]], "relaxed_positions_A": [[1.53, 2.41, 7.03], [2.25, 0.04, 6.59], [3.44, 3.93, 7.01], [0.83, 8.09, 8.35], [0.33, 10.59, 8.24], [0.98, 1.74, 9.38], [3.09, 3.48, 9.86], [2.8, 7.76, 10.19], [2.9, 10.3, 10.42], [1.1, 5.03, 10.55], [2.94, 2.37, 12.16], [0.98, 8.26, 12.51], [0.98, 10.91, 12.68], [0.98, 3.94, 12.99], [2.94, 5.41, 14.01], [2.94, 7.96, 14.4], [2.94, 10.6, 14.48], [0.98, 2.64, 15.34], [0.98, 7.98, 16.01], [2.94, 3.93, 16.12], [0.98, 10.96, 17.88], [2.94, 5.21, 18.21], [2.94, 1.67, 18.22], [0.98, 6.85, 18.25], [2.94, 8.85, 18.6], [0.98, 10.97, 20.47], [2.94, 1.84, 20.82], [0.98, 7.02, 20.84], [0.98, 3.49, 20.86], [2.94, 8.86, 21.19], [0.98, 4.77, 22.94], [2.94, 0.72, 23.06], [2.94, 6.06, 23.73], [0.98, 9.23, 24.59], [0.98, 0.73, 24.67], [0.98, 3.29, 25.06], [2.94, 4.76, 26.08], [2.94, 8.91, 26.39], [2.94, 0.43, 26.56], [0.98, 6.32, 26.9], [2.94, 3.59, 28.36], [0.98, 9.48, 28.7], [0.98, 1.0, 28.88], [0.98, 5.15, 29.18], [2.94, 6.63, 30.21], [2.94, 9.18, 30.6], [2.94, 0.69, 30.68], [0.98, 3.85, 31.53], [0.98, 9.19, 32.2], [2.94, 5.14, 32.32], [0.98, 1.08, 34.22], [2.94, 6.42, 34.44], [2.94, 2.91, 34.51], [0.98, 8.08, 34.44], [2.94, 10.09, 34.56], [0.98, 1.16, 36.97], [2.94, 3.26, 37.1], [0.98, 8.26, 37.18], [0.98, 4.79, 37.3], [2.94, 10.12, 37.2], [0.98, 8.34, 50.87], [2.94, 6.48, 51.07], [2.94, 6.48, 48.24], [0.98, 8.34, 48.22], [0.98, 8.33, 45.49], [2.94, 6.48, 45.49], [2.94, 6.47, 42.72], [0.98, 8.34, 42.75], [0.98, 8.27, 40.0], [2.94, 6.49, 39.98], [0.98, 4.63, 50.87], [2.94, 2.77, 51.07], [2.94, 2.78, 48.24], [0.98, 4.63, 48.22], [0.98, 4.63, 45.49], [2.94, 2.77, 45.49], [2.94, 2.8, 42.74], [0.98, 4.62, 42.73], [0.98, 4.67, 39.9], [2.94, 2.75, 39.91], [0.98, 0.92, 50.87], [2.94, 10.19, 51.07], [2.94, 10.19, 48.24], [0.98, 0.92, 48.22], [0.98, 0.92, 45.49], [2.94, 10.19, 45.49], [2.94, 10.17, 42.8], [0.98, 0.92, 42.74], [0.98, 0.93, 40.08], [2.94, 10.19, 40.06]], "largest_force_eV_per_A": 0.041}, "notes_on_the_results": {"warnings": ["ScAs has few states at its Fermi level, which its faces, strain or doping can therefore move, and it's calculated without spin–orbit coupling.", "The comparison with measurements had no search of the whole zone, and took every spin–orbit shift from r²SCAN, so it doesn't test how the edges of Bi₂In₄S₉ are found here."]}, "run_times": ["structure search with the learned potential PET-MAD and D3 (90 atoms): 167 s on 16 vCPUs (Intel Xeon).", "r²SCAN+rVV10 potentials and edges of a bulk crystal in our DFT code (30 atoms): 28 s on 16 vCPUs (AMD EPYC).", "HSE06 band edges of a bulk crystal in our DFT code (30 atoms): 12 s on 60 vCPUs (AMD EPYC).", "r²SCAN+rVV10 relaxation of a slab in our DFT code, 7 runs (30 to 90 atoms): 23 to 302 s each on 16 vCPUs (AMD EPYC, Intel Xeon).", "r²SCAN+rVV10 single point of a slab in our DFT code, 6 runs (60 to 90 atoms): 147 to 535 s each on 60 vCPUs (AMD EPYC, Intel Xeon).", "r²SCAN+rVV10 single point of a slab in our DFT code (30 atoms): 89 s on 16 vCPUs (AMD EPYC).", "HSE06 band edges of Bi₂In₄S₉, at listed points and over the zone, in our DFT code (30 atoms): 33 s on 16 vCPUs (AMD EPYC).", "HSE06 band edges of Bi₂In₄S₉ over the zone, without and with spin–orbit coupling, each started from r²SCAN, in our DFT code (30 atoms): 1,197 s on 16 vCPUs (Intel Xeon)."]}